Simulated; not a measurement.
{"formula": "Y3AgGeS7", "space_group": "P6_3", "property": "phonon spectrum", "method": {"name": "harmonic phonons by finite displacements in r²SCAN", "program": "The DFT code for the forces and phonopy 4.13 for the interpolation, with our own scripts for the force constants and sums", "known_error": "In our tests of r²SCAN on insulators without moments, the highest optical frequency at Γ, without any longitudinal shift, was typically 1.3% from the measured one (91 crystals) and the entropy at 298 K 1.2% (62), with nine in ten within about 6 and 4%, but one soft polar mode was 30% too low."}, "notes": ["The force constants are from frozen waves at 4 distinct wavevectors, on a superlattice that is at least 11 Å across.", "The LO–TO splitting is from Born charges and ε∞ found by perturbation theory with r²SCAN.", "The optical frequencies at Γ are without the shift of the longitudinal modes.", "The sums over the modes are given whether or not the crystal survives to each temperature, and leave out anharmonicity and thermal expansion.", "An instability between the calculated wavevectors could be missed, as could a weak one to a uniform strain.", "The Debye temperature is that of a Debye spectrum with the same mean frequency, and can lie far from the usual one, which rests on the sound waves.", "The dispersion's lines are in the reciprocal axes of the conventional cell, and run from Γ up to the wave that doubles the primitive cell. A point with * is interpolated, which is least sure for the lowest branches, and can make a real mode imaginary. At ζ = 0 the longitudinal modes have their shift for that direction.", "The remaining notes are on the crystal's structure and ground state.", "r²SCAN puts Cu's and Ag's filled d levels too high, so such a compound's gap is typically 0.6 to 1.1 eV too narrow, and can close."], "values": {"has_imaginary_modes": false, "highest_frequency_cm-1": 439, "optical_frequencies_at_gamma_cm-1": [33, 59, 78, 78, 85, 85, 93, 96, 96, 100, 100, 103, 108, 108, 115, 115, 117, 117, 123, 135, 135, 136, 136, 136, 155, 156, 171, 176, 176, 187, 187, 190, 191, 200, 200, 203, 204, 204, 210, 210, 220, 220, 220, 223, 223, 227, 232, 232, 243, 257, 270, 270, 278, 285, 285, 297, 311, 312, 312, 314, 314, 365, 365, 379, 379, 392, 392, 428, 429], "highest_longitudinal_frequency_at_gamma_cm-1": 439, "frequencies_at_zone_boundary_cm-1": {"M": [29, 47, 53, 56, 63, 77, 78, 79, 83, 85, 88, 92, 92, 102, 104, 107, 108, 113, 115, 115, 118, 125, 129, 136, 138, 141, 145, 148, 154, 163, 177, 179, 186, 190, 191, 193, 193, 198, 201, 202, 205, 209, 213, 216, 221, 222, 225, 227, 231, 242, 247, 257, 266, 267, 272, 278, 286, 299, 304, 306, 312, 313, 313, 316, 365, 365, 379, 388, 393, 395, 428, 428], "A": [61, 61, 64, 64, 74, 74, 78, 78, 89, 89, 90, 90, 96, 96, 104, 104, 105, 105, 110, 110, 118, 118, 133, 133, 136, 136, 146, 146, 165, 165, 175, 175, 177, 177, 187, 187, 196, 196, 207, 207, 220, 220, 225, 225, 229, 229, 237, 237, 241, 241, 245, 245, 277, 277, 284, 284, 285, 285, 304, 304, 311, 311, 312, 312, 371, 371, 385, 385, 385, 385, 430, 430], "L": [63, 63, 71, 71, 74, 74, 77, 77, 83, 83, 90, 90, 94, 94, 104, 104, 109, 109, 113, 113, 118, 118, 134, 134, 135, 135, 145, 145, 171, 171, 174, 174, 179, 179, 186, 186, 198, 198, 205, 205, 217, 217, 221, 221, 224, 224, 239, 239, 244, 244, 249, 249, 269, 269, 284, 284, 288, 288, 306, 306, 311, 311, 313, 313, 371, 371, 385, 385, 386, 386, 429, 429]}, "dispersion_cm-1": {"(ζ, 0, 0)": {"ζ = 0": [0, 0, 0, 33, 59, 78, 78, 85, 86, 93, 96, 96, 100, 100, 103, 108, 108, 115, 115, 117, 119, 123, 135, 135, 136, 136, 140, 155, 156, 171, 176, 181, 187, 187, 190, 191, 200, 201, 203, 204, 204, 210, 217, 220, 220, 220, 223, 227, 232, 232, 243, 257, 268, 270, 270, 278, 285, 297, 300, 311, 312, 312, 314, 315, 365, 365, 379, 392, 392, 392, 428, 429], "ζ = 1/4*": [25, 28, 36, 49, 60, 76, 78, 79, 83, 90, 90, 95, 97, 103, 104, 108, 110, 112, 114, 117, 119, 124, 132, 134, 138, 139, 145, 150, 152, 169, 177, 179, 187, 189, 190, 193, 196, 197, 202, 204, 206, 210, 214, 219, 221, 221, 223, 226, 232, 238, 243, 258, 266, 269, 271, 278, 286, 299, 300, 310, 312, 312, 314, 316, 365, 365, 379, 390, 393, 394, 428, 429], "ζ = 1/2": [29, 47, 53, 56, 63, 77, 78, 79, 83, 85, 88, 92, 92, 102, 104, 107, 108, 113, 115, 115, 118, 125, 129, 136, 138, 141, 145, 148, 154, 163, 177, 179, 186, 190, 191, 193, 193, 198, 201, 202, 205, 209, 213, 216, 221, 222, 225, 227, 231, 242, 247, 257, 266, 267, 272, 278, 286, 299, 304, 306, 312, 313, 313, 316, 365, 365, 379, 388, 393, 395, 428, 428]}, "(ζ, ζ, 0)": {"ζ = 0": [0, 0, 0, 33, 59, 78, 78, 85, 86, 93, 96, 96, 100, 100, 103, 108, 108, 115, 115, 117, 119, 123, 135, 135, 136, 136, 140, 155, 156, 171, 176, 181, 187, 187, 190, 191, 200, 201, 203, 204, 204, 210, 217, 220, 220, 220, 223, 227, 232, 232, 243, 257, 268, 270, 270, 278, 285, 297, 300, 311, 312, 312, 314, 315, 365, 365, 379, 392, 392, 392, 428, 429], "ζ = 1/3*": [29, 56, 59, 59, 66, 66, 71, 80, 80, 88, 88, 98, 98, 99, 101, 105, 105, 115, 116, 117, 117, 125, 134, 134, 135, 140, 146, 146, 160, 160, 173, 182, 182, 191, 191, 191, 193, 201, 201, 203, 205, 210, 210, 217, 219, 219, 227, 230, 230, 244, 251, 251, 266, 266, 272, 282, 282, 302, 306, 306, 308, 313, 315, 315, 365, 365, 379, 391, 391, 395, 428, 428], "ζ = 1/2": [29, 47, 53, 56, 63, 77, 78, 79, 83, 85, 88, 92, 92, 102, 104, 107, 108, 113, 115, 115, 118, 125, 129, 136, 138, 141, 145, 148, 154, 163, 177, 179, 186, 190, 191, 193, 193, 198, 201, 202, 205, 209, 213, 216, 221, 222, 225, 227, 231, 242, 247, 257, 266, 267, 272, 278, 286, 299, 304, 306, 312, 313, 313, 316, 365, 365, 379, 388, 393, 395, 428, 428]}, "(0, 0, ζ)": {"ζ = 0": [0, 0, 0, 33, 59, 78, 78, 85, 85, 93, 96, 96, 100, 100, 103, 108, 108, 115, 115, 117, 117, 123, 135, 135, 136, 136, 136, 156, 171, 171, 176, 176, 187, 187, 190, 192, 200, 200, 204, 204, 210, 210, 217, 220, 220, 223, 223, 227, 232, 232, 239, 243, 270, 270, 278, 285, 285, 288, 297, 312, 312, 314, 314, 318, 365, 365, 379, 379, 392, 392, 428, 439], "ζ = 1/4*": [39, 43, 55, 67, 73, 73, 75, 77, 82, 87, 87, 90, 94, 97, 100, 102, 104, 112, 115, 116, 117, 122, 133, 139, 141, 141, 144, 154, 162, 165, 166, 181, 183, 184, 190, 191, 191, 195, 202, 213, 216, 216, 218, 219, 226, 228, 229, 235, 236, 240, 240, 244, 269, 278, 278, 282, 287, 288, 300, 311, 312, 312, 313, 313, 367, 369, 381, 381, 390, 390, 429, 436], "ζ = 1/2": [61, 61, 64, 64, 74, 74, 78, 78, 89, 89, 90, 90, 96, 96, 104, 104, 105, 105, 110, 110, 118, 118, 133, 133, 136, 136, 146, 146, 165, 165, 175, 175, 177, 177, 187, 187, 196, 196, 207, 207, 220, 220, 225, 225, 229, 229, 237, 237, 241, 241, 245, 245, 277, 277, 284, 284, 285, 285, 304, 304, 311, 311, 312, 312, 371, 371, 385, 385, 385, 385, 430, 430]}}, "density_of_states": {"bin_width_cm-1": 25, "percent_of_modes": [0, 2, 7, 10, 12, 8, 4, 10, 11, 8, 4, 5, 8, 0, 3, 6, 0, 3]}, "mean_frequency_cm-1": 201, "mean_frequency_by_element_cm-1": {"Ag": 109, "Y": 127, "Ge": 214, "S": 243}, "debye_temperature_of_the_mean_frequency_K": 385, "widest_gap_cm-1": 47, "branch_groups": [{"branches": 64, "range_cm-1": [0, 318], "kinetic_energy_percent": {"S": 56, "Y": 28}}, {"branches": 2, "range_cm-1": [365, 371], "kinetic_energy_percent": {"S": 98}}, {"branches": 4, "range_cm-1": [379, 395], "kinetic_energy_percent": {"S": 71, "Ge": 29}}, {"branches": 2, "range_cm-1": [428, 439], "kinetic_energy_percent": {"S": 70, "Ge": 30}}], "zero_point_energy_meV_per_atom": 37.3, "vibrational_free_energy_meV_per_atom": {"50 K": 37, "100 K": 34, "200 K": 17, "298 K": -10, "600 K": -134, "1000 K": -358}, "vibrational_entropy_J_per_K_mol_atoms": {"50 K": 3.0, "100 K": 9.8, "200 K": 21.9, "298 K": 30.5, "600 K": 47.1, "1000 K": 59.7}, "isochoric_heat_capacity_J_per_K_mol_atoms": {"50 K": 6.1, "100 K": 13.7, "200 K": 20.6, "298 K": 22.7, "600 K": 24.4, "1000 K": 24.7}, "isochoric_specific_heat_at_298_K_J_per_g_K": 0.406, "mean_on_site_force_constant_N_per_m": {"Ag": 107, "Y": 101, "Ge": 268, "S": 126}, "rms_displacement_along_one_axis_at_298_K_Å": {"Ag": 0.114, "Y": 0.094, "Ge": 0.083, "S": 0.092}, "rms_displacement_along_one_axis_at_0_K_Å": {"Ag": 0.044, "Y": 0.042, "Ge": 0.04, "S": 0.051}, "rms_displacement_by_axis_at_298_K_Å": {"Ag": {"c": 0.138, "perpendicular to c": 0.099}, "Y": {"c": 0.099, "perpendicular to c": 0.092}, "Ge": {"c": 0.074, "perpendicular to c": 0.087}, "S": {"c": 0.094, "perpendicular to c": 0.091}}}, "structure": {"cell": {"a": 10.01, "c": 5.786}, "sites": [["Ag", "2a", 0, 0, 0], ["Y", "6c", 0.133, 0.3612, 0.3988], ["Ge", "2b", "1/3", "2/3", 0.8139], ["S", "2b", "1/3", "2/3", 0.1921], ["S", "6c", 0.1023, 0.5811, 0.6526], ["S", "6c", 0.1067, 0.2746, 0.9381]], "relaxed_in": "r²SCAN", "starting_structure": "a guess, made by putting other elements into another crystal's structure, and relaxing or resizing it with learned potentials"}, "ground_state": {"method": "r²SCAN", "program": "dft", "energy_above_hull_meV_per_atom": 14, "magnetic_order": "none"}, "notes_on_the_results": {"notes": ["The zone's boundary is listed only where a wave doubles the cell. The softest mode there has 96% of its kinetic energy on Ag, and moves the atoms mostly along c. Ag moves furthest."]}, "run_times": {"this_property": ["r²SCAN single point (24 atoms, 72 k-points): 26 s on 4 vCPUs (AMD EPYC).", "r²SCAN single point, 108 runs: from 14 s (24 atoms, 72 k-points) to 3.5 min (48 atoms, 36 k-points) on 16 vCPUs, summing to 2.4 h.", "r²SCAN DFPT permittivity and Born charges with their ground state (24 atoms, 45 k-points, further k-points of its own for the field's response): 32 s on 16 vCPUs (Intel Xeon).", "phonopy, phonon spectrum and thermal properties from given force constants (24 atoms): 5 s on 4 vCPUs (AMD EPYC).", "phonopy, phonon density of states from given force constants (24 atoms): 2 s on 4 vCPUs (AMD EPYC).", "phonopy, phonon dispersion from given force constants (24 atoms): 1 s on 4 vCPUs (AMD EPYC).", "Together these used 39 vCPU-hours."]}}